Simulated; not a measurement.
{"formula": "Ba3Ti4Nb4O21", "space_group": "C2/c", "property": "orbital make-up of the electronic states", "method": {"name": "r²SCAN, with Löwdin's projections of the states", "program": "our DFT code", "known_error": "In our tests on 61 crystals, our DFT code and VASP agreed within 0.05 eV on a centre and 1 point on a share nine times in ten, but another choice of orbitals often changes a share by 10 to 60% of itself, and typically moves a centre by 0.1 eV, or by 0.3 for an early metal's d and 0.7 for a metal's p."}, "notes": ["Our DFT code projects the states on free atoms' orbitals, made orthogonal by Löwdin's method, and our own script averages over energy, so counts and shares are approximate.", "A shell's centre is the mean energy of the middle 80% of its filled states, over all its element's atoms, and its marks are the means around their 10% and 90% points. Its count includes its share of the bonds, so a formally empty shell has one too.", "What a shell has below the lowest energy that is counted, as in the 2s bands of N, O and F, is left out, so its count can be short.", "Energies are from the valence-band top, and states are counted down to −12 eV, or −17 for Ba 5p. A shell may have gaps between its marks, so its centre is a mean and needn't be a level. Weight in a distant band can pull a mark far out, and the centre too.", "The shares of the highest filled and the lowest empty state are means over any states that are degenerate with them. Those within 0.3 eV can differ, since a flatter band nearby can outweigh that state.", "The rest of the states lies in shells that aren't named, such as most elements' outer s, or in no orbital, as between the atoms. Most metals' empty p shells aren't projected on, so their neighbours' counts and shares take in part of that weight.", "The empty d shell of Ba is projected on for the shares, and not for the counts.", "The d shell of Ba is wide enough to take in part of the neighbours' states, so its weight in the filled states can be too high.", "These states are calculated without spin–orbit coupling, which would split Ba 5p.", "The remaining notes are on the crystal's structure and ground state.", "The gap in r²SCAN is typically 20 to 30% too narrow, by our tests."], "values": {"filled_shells": {"Ba 5p": {"electrons_per_atom": 5.9, "centre_eV": -10.34, "lower_mark_eV": -10.4, "upper_mark_eV": -9.5}, "Ti 3d": {"electrons_per_atom": 1.9, "centre_eV": -3.12, "lower_mark_eV": -4.5, "upper_mark_eV": -1.3}, "Nb 4d": {"electrons_per_atom": 2.5, "centre_eV": -3.66, "lower_mark_eV": -4.7, "upper_mark_eV": -1.7}, "O 2p": {"electrons_per_atom": 4.9, "centre_eV": -2.2, "lower_mark_eV": -4.3, "upper_mark_eV": -0.5}}, "shares_within_0.3_eV_of_the_valence_band_top_percent": {"O 2p": 96, "Ti 3d": 1, "Ba 5d": 1, "Nb 4d": 1, "the rest": 2}, "shares_within_0.3_eV_of_the_conduction_band_bottom_percent": {"Ti 3d": 55, "Nb 4d": 36, "O 2p": 7, "Ba 5d": 1, "the rest": 1}, "shares_of_the_highest_filled_state_percent": {"O 2p": 98, "Ti 3d": 1, "the rest": 1}, "shares_of_the_lowest_empty_state_percent": {"Ti 3d": 56, "Nb 4d": 39, "O 2p": 3, "Ba 5d": 1, "the rest": 1}}, "structure": {"cell": {"a": 15.638, "b": 9.089, "c": 11.765, "beta": 90.08}, "sites": [["Ba", "4e", 0, 0.0884, 0.25], ["Ba", "8f", 0.1995, 0.2961, 0.75], ["Ti", "8f", 0.002, 0.2564, 0.5951], ["Ti", "8f", 0.1231, 0.3811, 0.4089], ["Nb", "8f", 0.12, 0.3722, 0.0958], ["Nb", "8f", 0.1646, 0.0077, 0.4968], ["O", "4e", 0, 0.7092, 0.25], ["O", "8f", 0.0008, 0.2934, 0.4258], ["O", "8f", 0.083, 0.1034, 0.9045], ["O", "8f", 0.086, 0.1052, 0.6028], ["O", "8f", 0.1004, 0.3987, 0.9265], ["O", "8f", 0.1002, 0.4028, 0.252], ["O", "8f", 0.1017, 0.3977, 0.573], ["O", "8f", 0.1563, 0.175, 0.3979], ["O", "8f", 0.1567, 0.1725, 0.1061], ["O", "8f", 0.2392, 0.4268, 0.4015], ["O", "8f", 0.2413, 0.4259, 0.1005]], "relaxed_in": "r²SCAN", "starting_structure": "a guess, made by putting other elements into another crystal's structure, and relaxing or resizing it with learned potentials"}, "ground_state": {"method": "r²SCAN", "program": "our DFT code", "energy_above_hull_meV_per_atom": 0, "magnetic_order": "none"}, "notes_on_the_results": {"notes": ["The highest energy at which Ba 5p holds most of the states is −10.16 eV, and the next band begins 5.15 eV above that."]}, "run_times": {"this_property": ["Our DFT code, r²SCAN single point with density of states, 2 runs (64 atoms, 48 k-points, 245-point k-mesh for the density of states): 3.0 to 3.5 min each on 16 vCPUs (AMD EPYC).", "Of these, the runs added for the analysis of the shells (methods run: r²SCAN) used 56 vCPU-minutes.", "Of these, the runs added for the analysis of the band edges (methods run: r²SCAN) used 49 vCPU-minutes.", "A calculation may also rest on runs that weren't added for it."]}}